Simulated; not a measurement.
{"material": "R-3c Ba₃W₂O₉(01-12) on P4₂/nmc ZrO₂(100)", "family": "junctions of semiconductors and insulators", "design": {"substrate": "ZrO2 P4_2/nmc", "film": "Ba3W2O9", "fit": 1}, "method": "One abrupt interface between two stoichiometric slabs in vacuum, at 0 K, with the film strained to the substrate. Indices are on the axes of each space group's standard setting. Each crystal was relaxed beforehand in r²SCAN+rVV10 in VASP. The learned potential PET-MAD ranked its faces and endings, and with D3 chose the arrangement, and but for magnetic metals and some other magnets set the film's thinning and inner displacements and each slab's far face, which DFT holds as they are. r²SCAN+rVV10 in our DFT code (PAW, 480 eV, dipole correction) relaxed up to 6 Å on each side of the interface, and the same atoms of each slab alone, for up to three pairs of endings. The values are those of the pair with the highest work of separation less the cost of its two cuts, which is the potential's less what the bare slabs gain in DFT. Band edges are those of the unstrained bulk crystals in HSE06, plus any spin–orbit shift from r²SCAN in VASP, lined up by the atoms' potentials in each slab's middle, and followed to the interface along any field there.", "check_against_measurements": {"summary": "The valence offsets were compared with published measurements on 103 pairs, whatever face was measured, and the conduction offsets on 40, many of them derived from measured gaps. They were 0.91 and 0.93 eV off (root mean square). Half of the valence offsets were within 0.38 eV, but 19 missed by over 1 eV, and the worst by 3.9 eV. Sorted afterwards, those with a face that is said to be made neutral by a partly filled plane, or with a warning of a field, did no better than predicting no change, and those with a gap of over 6 eV were about 1.2 eV off. The work and the dipole are unchecked. About a fifth of the library was added after this comparison: most of its magnets, ordered alloys and semimetals, every crystal of over 24 atoms, and those with Pr, Nd or a noble gas.", "properties": {"valence offset": {"bar": "missed, with a mean error in a change of 0.92 eV, against a bar of 0.35 and 1.76 for predicting no change", "least_change_taken_as_resolved": "0.95 eV"}, "conduction offset": {"bar": "missed, with a mean error in a change of 0.70 eV, against a bar of 0.35 and 1.42 for predicting no change", "least_change_taken_as_resolved": "0.95 eV"}}}, "warnings": ["Only those faces of Ba₃W₂O₉ that have small cells were tried, so it may have one of lower energy.", "Nothing tests how far the two crystals would react in time, or whether this interface could be grown. Other faces, endings or oxygen contents can give very different values."], "caution": "Some of these results are doubtful; see the notes after them.", "substrate": {"formula": "ZrO2", "space_group": "P4_2/nmc", "lattice_lengths_A": [3.596, 3.596, 5.201], "face": "(100)", "cells_in_the_ending": 1, "outer_planes_before_relaxing": "ZrO₂, ZrO₂ at 1.8 Å", "on_the_relaxed_bare_face": "each element's outermost atom lies at a depth of 0.0 Å for O and 0.3 Å for Zr", "hse06_gap_eV": 5.69, "r2scan_rvv10_gap_without_spin_orbit_coupling_eV": 4.58, "spin_orbit_coupling_included": true, "bare_ionisation_energy_eV": 7.11, "bare_electron_affinity_eV": 1.42}, "film": {"formula": "Ba3W2O9", "space_group": "R-3c", "lattice_lengths_A": [10.1, 10.1, 13.839], "face": "(01-12)", "cells_in_the_ending": 1, "outer_planes_before_relaxing": "O₂, Ba₂O₂ at 0.9 Å, W₂O₂ at 1.6 Å, O₂ at 1.8 Å (the cut goes through a plane of O₄, and leaves it partly filled, with O₂)", "on_the_relaxed_bare_face": "each element's outermost atom lies at a depth of 0.0 Å for O, 1.0 Å for Ba and 1.3 Å for W", "note": "The lattice lengths are the unstrained crystal's, and the bare levels the strained film's.", "hse06_gap_eV": 4.92, "r2scan_rvv10_gap_without_spin_orbit_coupling_eV": 3.89, "spin_orbit_coupling_included": true, "bare_ionisation_energy_eV": 7.27, "bare_electron_affinity_eV": 2.34}, "fit": "1 cell of Ba₃W₂O₉(01-12) on 4 of ZrO₂(100), with [01-1-1] along [010], in 74.8 Å² and 244 atoms; the film is strained by +3.0% and −3.3% in the plane and +0.8% along its normal", "values": {"valence_offset_eV": -0.49, "conduction_offset_eV": -1.25, "work_of_separation_J_per_m2": 0.85, "shortest_distance_across_A": 2.15, "interface_dipole_eV": -0.33, "alignment": "staggered (type II), with the lower conduction edge in Ba₃W₂O₉ and the higher valence edge in ZrO₂"}, "standard_errors": {}, "definitions": {"valence_offset_eV": "The film's valence edge less the substrate's.", "conduction_offset_eV": "The film's conduction edge less the substrate's.", "work_of_separation_J_per_m2": "The energy to part the interface into two relaxed slabs, with the film still strained.", "shortest_distance_across_A": "The shortest distance between an atom of the substrate and one of the film.", "interface_dipole_eV": "How far joining raises the film's levels against the substrate's, from where a common vacuum level puts them."}, "search": ["the learned potential PET-MAD, with D3's dispersion, relaxed 32 placings, and has a work of separation of 0.93 J/m² for this one", "ZrO₂ ends, before relaxing and in one cell of its face, in ZrO₂, ZrO₂ at 1.8 Å", "Ba₃W₂O₉ ends, before relaxing and in one cell of its face, in O₂, Ba₂O₂ at 0.9 Å, W₂O₂ at 1.6 Å, O₂ at 1.8 Å (the cut goes through a plane of O₄, and leaves it partly filled, with O₂)"], "other_endings": [], "bonding": "shortest distance across 2.15 Å (O–Zr, the film's atom first); contacts within 1.17 times their covalent radii and 0.7 Å of both atoms' shortest: O–Zr 2.7 per nm² at 2.15–2.18 Å, Ba–O 4.0 per nm² at 2.59–3.07 Å", "structure": {"cell_A": [[7.192, 0.0, 0.0], [0.0, 10.402, 0.0], [0.0, 0.0, 56.0]], "symbols": "Zr O O Zr O O Zr O O Zr O O Zr O O Zr O O Zr O O Zr O O Zr O O Zr O O Zr O O Zr O O Zr O O Zr O O Zr O O Zr O O Zr O O Zr O O Zr O O Zr O O Zr O O Zr O O Zr O O Zr O O Zr O O Zr O O Zr O O Zr O O Zr O O Zr O O Zr O O Zr O O Zr O O Zr O O Zr O O Zr O O Zr O O Zr O O Zr O O Zr O O Zr O O Zr O O Zr O O Zr O O O O Ba Ba O O W W O O O O Ba Ba O O O O O O W W O O Ba Ba O O O O Ba Ba O O W W O O O O Ba Ba O O O O O O W W O O Ba Ba O O O O Ba Ba O O W W O O O O Ba Ba O O O O O O W W O O Ba Ba O O O O Ba Ba O O W W O O O O Ba Ba O O O O O O W W O O Ba Ba O O", "substrate_atoms": 132, "positions_from_the_learned_potential_A": [[7.19, 2.11, 7.4], [1.8, 0.98, 7.06], [1.8, 3.43, 7.12], [1.8, 9.96, 8.67], [0.0, 0.75, 8.92], [7.19, 3.39, 8.96], [0.0, 2.55, 10.89], [1.8, 1.6, 10.89], [1.8, 4.19, 10.73], [1.8, 0.0, 12.58], [0.0, 1.04, 12.58], [0.0, 3.64, 12.58], [0.0, 2.6, 14.37], [1.8, 1.56, 14.37], [1.8, 4.16, 14.37], [1.8, 0.0, 16.17], [0.0, 1.04, 16.17], [0.0, 3.64, 16.17], [0.0, 2.6, 17.97], [1.8, 1.56, 17.97], [1.8, 4.16, 17.97], [1.8, 0.0, 19.77], [0.0, 1.04, 19.77], [0.0, 3.64, 19.77], [0.02, 2.58, 21.51], [1.79, 1.61, 21.45], [1.71, 4.22, 21.6], [1.79, 10.07, 23.6], [7.19, 0.82, 23.38], [0.08, 3.47, 23.51], [7.18, 2.18, 25.06], [1.8, 1.11, 25.2], [2.05, 3.61, 25.33], [7.19, 7.31, 7.4], [1.8, 6.18, 7.06], [1.8, 8.63, 7.12], [1.8, 4.76, 8.67], [0.0, 5.95, 8.92], [7.19, 8.59, 8.96], [0.0, 7.75, 10.89], [1.8, 6.8, 10.89], [1.8, 9.39, 10.73], [1.8, 5.2, 12.58], [0.0, 6.24, 12.58], [0.0, 8.84, 12.58], [0.0, 7.8, 14.37], [1.8, 6.76, 14.37], [1.8, 9.36, 14.37], [1.8, 5.2, 16.17], [0.0, 6.24, 16.17], [0.0, 8.84, 16.17], [0.0, 7.8, 17.97], [1.8, 6.76, 17.97], [1.8, 9.36, 17.97], [1.8, 5.2, 19.77], [0.0, 6.24, 19.77], [0.0, 8.84, 19.77], [0.0, 7.73, 21.46], [1.82, 6.81, 21.49], [1.81, 9.4, 21.58], [1.81, 4.85, 23.67], [7.18, 6.06, 23.32], [7.19, 8.69, 23.31], [0.03, 7.42, 24.88], [1.64, 6.2, 25.29], [1.79, 8.72, 25.15], [3.6, 2.11, 7.4], [5.39, 0.98, 7.06], [5.39, 3.43, 7.12], [5.39, 9.96, 8.67], [3.6, 0.75, 8.92], [3.59, 3.39, 8.96], [3.6, 2.55, 10.89], [5.39, 1.6, 10.89], [5.39, 4.19, 10.73], [5.39, 0.0, 12.58], [3.6, 1.04, 12.58], [3.6, 3.64, 12.58], [3.6, 2.6, 14.37], [5.39, 1.56, 14.37], [5.39, 4.16, 14.37], [5.39, 0.0, 16.17], [3.6, 1.04, 16.17], [3.6, 3.64, 16.17], [3.6, 2.6, 17.97], [5.39, 1.56, 17.97], [5.39, 4.16, 17.97], [5.39, 0.0, 19.77], [3.6, 1.04, 19.77], [3.6, 3.64, 19.77], [3.61, 2.52, 21.45], [5.41, 1.61, 21.45], [5.46, 4.19, 21.63], [5.4, 10.06, 23.6], [3.6, 0.85, 23.32], [3.53, 3.49, 23.27], [3.62, 2.23, 24.86], [5.39, 1.09, 25.19], [5.22, 3.59, 25.14], [3.6, 7.31, 7.4], [5.39, 6.18, 7.06], [5.39, 8.63, 7.12], [5.39, 4.76, 8.67], [3.6, 5.95, 8.92], [3.59, 8.59, 8.96], [3.6, 7.75, 10.89], [5.39, 6.8, 10.89], [5.39, 9.39, 10.73], [5.39, 5.2, 12.58], [3.6, 6.24, 12.58], [3.6, 8.84, 12.58], [3.6, 7.8, 14.37], [5.39, 6.76, 14.37], [5.39, 9.36, 14.37], [5.39, 5.2, 16.17], [3.6, 6.24, 16.17], [3.6, 8.84, 16.17], [3.6, 7.8, 17.97], [5.39, 6.76, 17.97], [5.39, 9.36, 17.97], [5.39, 5.2, 19.77], [3.6, 6.24, 19.77], [3.6, 8.84, 19.77], [3.6, 7.8, 21.49], [5.37, 6.79, 21.48], [5.37, 9.39, 21.58], [5.39, 4.89, 23.62], [3.62, 6.04, 23.57], [3.59, 8.69, 23.38], [3.61, 7.47, 25.07], [5.56, 6.25, 25.39], [5.39, 8.73, 25.17], [5.34, 1.51, 48.94], [1.74, 8.84, 48.93], [6.48, 9.51, 47.91], [2.88, 0.83, 47.91], [6.56, 4.14, 48.14], [2.97, 6.2, 48.14], [5.97, 2.55, 47.61], [2.37, 7.79, 47.61], [0.4, 1.69, 47.35], [3.99, 8.66, 47.35], [4.12, 3.21, 47.13], [0.53, 7.13, 47.13], [5.1, 5.88, 46.36], [1.5, 4.46, 46.36], [5.15, 1.02, 46.26], [1.55, 9.32, 46.26], [2.57, 7.07, 45.62], [6.16, 3.27, 45.62], [6.29, 8.61, 45.38], [2.7, 1.73, 45.38], [0.71, 7.8, 45.14], [4.31, 2.54, 45.15], [0.23, 6.13, 44.6], [3.83, 4.21, 44.6], [0.21, 0.9, 44.56], [3.8, 9.44, 44.56], [1.35, 8.56, 43.64], [4.94, 1.78, 43.64], [4.79, 6.96, 43.45], [1.2, 3.38, 43.44], [5.93, 4.27, 42.57], [2.33, 6.07, 42.56], [5.92, 9.4, 42.56], [2.34, 0.94, 42.57], [5.44, 7.76, 41.96], [1.85, 2.57, 41.96], [7.03, 6.94, 41.69], [3.43, 3.41, 41.7], [3.56, 8.5, 41.57], [7.15, 1.84, 41.57], [4.57, 0.75, 40.79], [0.97, 9.58, 40.79], [4.57, 6.27, 40.79], [0.97, 4.06, 40.79], [1.98, 1.84, 40.02], [5.57, 8.5, 40.02], [5.7, 3.4, 39.89], [2.1, 6.93, 39.89], [0.09, 2.58, 39.62], [3.69, 7.76, 39.62], [6.8, 0.93, 39.02], [3.21, 9.4, 39.02], [6.8, 6.07, 39.02], [3.2, 4.27, 39.02], [0.74, 3.38, 38.14], [4.34, 6.96, 38.14], [4.24, 1.76, 37.98], [0.64, 8.58, 37.97], [5.37, 9.47, 37.1], [1.78, 0.86, 37.09], [5.37, 4.2, 37.09], [1.78, 6.14, 37.1], [4.89, 2.56, 36.49], [1.29, 7.78, 36.49], [6.48, 1.73, 36.22], [2.88, 8.61, 36.23], [3.0, 3.3, 36.1], [6.6, 7.04, 36.1], [4.01, 5.95, 35.32], [0.41, 4.38, 35.32], [4.01, 1.07, 35.32], [0.41, 9.26, 35.32], [1.42, 7.04, 34.55], [5.02, 3.3, 34.55], [5.14, 8.6, 34.42], [1.54, 1.73, 34.42], [6.73, 7.78, 34.15], [3.13, 2.56, 34.15], [6.24, 6.13, 33.55], [2.65, 4.2, 33.55], [6.25, 0.86, 33.55], [2.65, 9.47, 33.55], [0.18, 8.61, 32.67], [3.78, 1.73, 32.67], [3.64, 6.89, 32.43], [0.04, 3.48, 32.36], [4.78, 4.23, 31.57], [1.21, 6.04, 31.59], [4.72, 9.35, 31.6], [1.12, 0.98, 31.61], [4.31, 7.69, 30.97], [0.71, 2.61, 30.91], [5.92, 6.9, 30.73], [2.31, 3.4, 30.66], [2.37, 8.42, 30.54], [5.95, 1.9, 30.52], [3.43, 0.69, 29.89], [7.04, 9.61, 29.9], [3.44, 6.25, 29.77], [7.04, 4.03, 29.65], [0.83, 1.73, 29.09], [4.45, 8.5, 29.1], [4.62, 3.38, 28.51], [1.02, 6.91, 28.59], [6.18, 2.4, 28.55], [2.59, 7.87, 28.6], [5.55, 0.79, 28.17], [2.01, 9.46, 28.14], [5.65, 5.95, 28.1], [2.04, 4.37, 27.86], [7.02, 3.01, 27.03], [3.4, 7.06, 27.13]], "relaxed_positions_A": [[7.19, 2.11, 7.4], [1.8, 0.98, 7.06], [1.8, 3.43, 7.12], [1.8, 9.96, 8.67], [0.0, 0.75, 8.92], [7.19, 3.39, 8.96], [0.0, 2.55, 10.89], [1.8, 1.6, 10.89], [1.8, 4.19, 10.73], [1.8, 0.0, 12.58], [0.0, 1.04, 12.58], [0.0, 3.64, 12.58], [0.0, 2.6, 14.37], [1.8, 1.56, 14.37], [1.8, 4.16, 14.37], [1.8, 0.0, 16.17], [0.0, 1.04, 16.17], [0.0, 3.64, 16.17], [0.0, 2.6, 17.97], [1.8, 1.56, 17.97], [1.8, 4.16, 17.97], [1.8, 0.0, 19.77], [0.0, 1.04, 19.77], [0.0, 3.64, 19.77], [0.01, 2.58, 21.51], [1.79, 1.59, 21.47], [1.72, 4.21, 21.6], [1.79, 10.06, 23.59], [7.18, 0.82, 23.38], [0.07, 3.46, 23.51], [7.17, 2.16, 25.04], [1.79, 1.09, 25.2], [2.05, 3.59, 25.33], [7.19, 7.31, 7.4], [1.8, 6.18, 7.06], [1.8, 8.63, 7.12], [1.8, 4.76, 8.67], [0.0, 5.95, 8.92], [7.19, 8.59, 8.96], [0.0, 7.75, 10.89], [1.8, 6.8, 10.89], [1.8, 9.39, 10.73], [1.8, 5.2, 12.58], [0.0, 6.24, 12.58], [0.0, 8.84, 12.58], [0.0, 7.8, 14.37], [1.8, 6.76, 14.37], [1.8, 9.36, 14.37], [1.8, 5.2, 16.17], [0.0, 6.24, 16.17], [0.0, 8.84, 16.17], [0.0, 7.8, 17.97], [1.8, 6.76, 17.97], [1.8, 9.36, 17.97], [1.8, 5.2, 19.77], [0.0, 6.24, 19.77], [0.0, 8.84, 19.77], [-0.0, 7.73, 21.46], [1.82, 6.8, 21.5], [1.81, 9.39, 21.59], [1.81, 4.84, 23.66], [7.18, 6.05, 23.32], [7.18, 8.69, 23.33], [0.03, 7.4, 24.88], [1.64, 6.17, 25.31], [1.79, 8.69, 25.15], [3.6, 2.11, 7.4], [5.39, 0.98, 7.06], [5.39, 3.43, 7.12], [5.39, 9.96, 8.67], [3.6, 0.75, 8.92], [3.59, 3.39, 8.96], [3.6, 2.55, 10.89], [5.39, 1.6, 10.89], [5.39, 4.19, 10.73], [5.39, 0.0, 12.58], [3.6, 1.04, 12.58], [3.6, 3.64, 12.58], [3.6, 2.6, 14.37], [5.39, 1.56, 14.37], [5.39, 4.16, 14.37], [5.39, 0.0, 16.17], [3.6, 1.04, 16.17], [3.6, 3.64, 16.17], [3.6, 2.6, 17.97], [5.39, 1.56, 17.97], [5.39, 4.16, 17.97], [5.39, 0.0, 19.77], [3.6, 1.04, 19.77], [3.6, 3.64, 19.77], [3.6, 2.52, 21.45], [5.41, 1.6, 21.46], [5.46, 4.18, 21.63], [5.4, 10.04, 23.6], [3.6, 0.84, 23.32], [3.54, 3.48, 23.28], [3.62, 2.2, 24.85], [5.39, 1.06, 25.2], [5.24, 3.56, 25.14], [3.6, 7.31, 7.4], [5.39, 6.18, 7.06], [5.39, 8.63, 7.12], [5.39, 4.76, 8.67], [3.6, 5.95, 8.92], [3.59, 8.59, 8.96], [3.6, 7.75, 10.89], [5.39, 6.8, 10.89], [5.39, 9.39, 10.73], [5.39, 5.2, 12.58], [3.6, 6.24, 12.58], [3.6, 8.84, 12.58], [3.6, 7.8, 14.37], [5.39, 6.76, 14.37], [5.39, 9.36, 14.37], [5.39, 5.2, 16.17], [3.6, 6.24, 16.17], [3.6, 8.84, 16.17], [3.6, 7.8, 17.97], [5.39, 6.76, 17.97], [5.39, 9.36, 17.97], [5.39, 5.2, 19.77], [3.6, 6.24, 19.77], [3.6, 8.84, 19.77], [3.6, 7.79, 21.48], [5.37, 6.78, 21.49], [5.38, 9.38, 21.58], [5.39, 4.87, 23.62], [3.62, 6.04, 23.58], [3.6, 8.68, 23.38], [3.6, 7.47, 25.05], [5.55, 6.23, 25.41], [5.39, 8.7, 25.18], [5.34, 1.51, 48.92], [1.74, 8.84, 48.91], [6.48, 9.51, 47.89], [2.88, 0.83, 47.89], [6.56, 4.14, 48.12], [2.97, 6.2, 48.12], [5.97, 2.55, 47.59], [2.37, 7.79, 47.59], [0.4, 1.69, 47.34], [3.99, 8.65, 47.34], [4.12, 3.21, 47.11], [0.53, 7.13, 47.12], [5.1, 5.88, 46.34], [1.5, 4.46, 46.34], [5.15, 1.02, 46.25], [1.55, 9.32, 46.24], [2.57, 7.07, 45.6], [6.16, 3.27, 45.6], [6.29, 8.61, 45.36], [2.69, 1.73, 45.37], [0.71, 7.8, 45.13], [4.31, 2.54, 45.13], [0.23, 6.13, 44.58], [3.83, 4.21, 44.58], [0.21, 0.9, 44.55], [3.8, 9.44, 44.54], [1.35, 8.56, 43.62], [4.94, 1.78, 43.62], [4.79, 6.96, 43.43], [1.2, 3.38, 43.43], [5.93, 4.27, 42.55], [2.33, 6.06, 42.55], [5.92, 9.4, 42.54], [2.33, 0.93, 42.55], [5.44, 7.76, 41.94], [1.85, 2.57, 41.94], [7.03, 6.93, 41.67], [3.43, 3.4, 41.68], [3.55, 8.5, 41.55], [7.15, 1.84, 41.55], [4.57, 0.75, 40.77], [0.97, 9.58, 40.77], [4.57, 6.27, 40.78], [0.97, 4.06, 40.77], [1.98, 1.84, 40.0], [5.57, 8.5, 40.0], [5.7, 3.4, 39.87], [2.1, 6.93, 39.87], [0.09, 2.57, 39.6], [3.69, 7.76, 39.6], [6.8, 0.93, 39.0], [3.2, 9.4, 39.0], [6.8, 6.06, 39.0], [3.2, 4.27, 39.0], [0.74, 3.38, 38.12], [4.34, 6.96, 38.12], [4.23, 1.76, 37.96], [0.64, 8.58, 37.96], [5.37, 9.47, 37.08], [1.77, 0.86, 37.08], [5.37, 4.2, 37.07], [1.78, 6.14, 37.08], [4.88, 2.56, 36.47], [1.29, 7.77, 36.47], [6.48, 1.73, 36.2], [2.88, 8.61, 36.21], [3.0, 3.29, 36.08], [6.59, 7.04, 36.08], [4.01, 5.95, 35.3], [0.41, 4.38, 35.3], [4.01, 1.07, 35.31], [0.41, 9.26, 35.3], [1.42, 7.04, 34.53], [5.02, 3.3, 34.53], [5.14, 8.6, 34.4], [1.54, 1.73, 34.4], [6.73, 7.78, 34.13], [3.13, 2.56, 34.13], [6.24, 6.13, 33.53], [2.65, 4.2, 33.53], [6.24, 0.86, 33.53], [2.65, 9.47, 33.53], [0.17, 8.6, 32.66], [3.77, 1.73, 32.66], [3.63, 6.9, 32.45], [0.04, 3.46, 32.37], [4.78, 4.23, 31.53], [1.21, 6.04, 31.54], [4.72, 9.35, 31.6], [1.13, 0.97, 31.62], [4.32, 7.69, 30.97], [0.72, 2.6, 30.92], [5.92, 6.89, 30.74], [2.32, 3.4, 30.67], [2.37, 8.43, 30.54], [5.94, 1.9, 30.54], [3.43, 0.7, 29.87], [7.03, 9.61, 29.87], [3.45, 6.25, 29.79], [7.04, 4.03, 29.66], [0.83, 1.72, 29.11], [4.45, 8.5, 29.11], [4.62, 3.4, 28.54], [1.02, 6.92, 28.62], [6.17, 2.41, 28.56], [2.59, 7.88, 28.6], [5.55, 0.8, 28.16], [2.01, 9.47, 28.11], [5.66, 5.95, 28.07], [2.05, 4.4, 27.78], [7.02, 3.0, 27.04], [3.39, 7.06, 27.15]], "largest_force_eV_per_A": 0.056}, "notes_on_the_results": {"warnings": ["Ba₃W₂O₉'s bare levels, and so the dipole, are those of its partly filled plane, and may be far from a real surface's. So may the line-up, where the crystals hardly bond."]}, "run_times": ["structure search with the learned potential PET-MAD and D3 (244 atoms): 632 s on 16 vCPUs (AMD EPYC).", "r²SCAN+rVV10 potentials and edges of a bulk crystal in our DFT code, 2 runs (6 to 28 atoms): 4 to 11 s each on 16 vCPUs (AMD EPYC, Intel Xeon).", "HSE06 band edges of a bulk crystal in our DFT code (6 atoms): 6 s on 16 vCPUs (AMD EPYC).", "HSE06 band edges of a bulk crystal in our DFT code (28 atoms): 9 s on 60 vCPUs (AMD EPYC).", "r²SCAN+rVV10 relaxation of a slab in our DFT code, 3 runs (112 to 244 atoms): 111 to 1,017 s each on 16 vCPUs (Intel Xeon).", "r²SCAN+rVV10 single point of a slab in our DFT code, 3 runs (112 to 244 atoms): 90 to 500 s each on 16 vCPUs (Intel Xeon)."]}